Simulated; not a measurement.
{"formula": "RaMg2H6", "space_group": "P4/mmm", "property": "Bader charges", "method": {"name": "r²SCAN, with Bader's analysis of the density", "program": "our DFT code", "known_error": "In our tests on over 100 crystals, our DFT code's and VASP's mean charges of an element differed by 0.01 e in the median, and by about 0.3 e at most, in perchlorates, where our DFT code's match a calculation with all the electrons."}, "notes": ["Sites are numbered by element in the order of the structure's list, and are given only where an element's atoms differ by 0.05 e or more.", "A Bader charge is not an oxidation state: in a salt it's usually smaller, and in an alloy it also counts how the atoms share the space.", "Our own script averages the atoms' charges, and gives any maximum of the density on a bond between two like atoms of a non-metal or metalloid to those atoms.", "The values leave out spin–orbit coupling.", "The remaining notes are on the crystal's structure and ground state.", "Nearly all the compounds of Ra from which the hull is built are copies of like elements' compounds, so a missing competing phase is likelier than usual.", "The gap in r²SCAN is typically 20 to 30% too narrow, by our tests."], "structure": {"cell": {"a": 3.929, "c": 8.461}, "sites": [["Ra", "1a", 0, 0, 0], ["Mg", "2h", 0.5, 0.5, 0.2878], ["H", "1c", 0.5, 0.5, 0], ["H", "1d", 0.5, 0.5, 0.5], ["H", "4i", 0, 0.5, 0.2324]], "relaxed_in": "r²SCAN", "starting_structure": "a guess, made by putting other elements into another crystal's structure, with its cell estimated from like compounds, by learned potentials and a fit to DFT's volumes"}, "values": {"mean_charges_e": {"Ra": 1.42, "Mg": 1.67, "H": -0.79}, "charges_of_unlike_sites_e": {"H1": -0.74, "H2": -0.82, "H3": -0.8}, "mean_basin_volumes_Å3": {"Ra": 26.9, "Mg": 6.5, "H": 14.3}}, "ground_state": {"method": "r²SCAN", "program": "our DFT code", "energy_above_hull_meV_per_atom": 53, "magnetic_order": "none"}, "notes_on_the_results": {"notes": ["The basins leave out 4% of the cell, where the density is under 0.001 electrons per bohr³."]}, "run_times": {"this_property": ["Our DFT code, r²SCAN single point with Bader charges (9 atoms, 294 k-points): 11 s on 4 vCPUs (Intel Xeon)."]}}